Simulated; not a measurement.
{"formula": "Y3Al3Ge2", "space_group": "Cmcm", "property": "plasma frequency and Fermi velocity", "method": {"name": "r²SCAN", "program": "The DFT code and BoltzTraP2 26.3.1", "known_error": "In our tests on 28 metals, its plasma frequencies missed the measured ones by 13% in the median and were mostly too high, most of all in the magnets Fe and FeSn, at 1.7 and 2.6 times the measured."}, "notes": ["BoltzTraP2 interpolated the bands from 303 irreducible k-points. The sums over the Fermi surface are at 300 K, without spin–orbit coupling. The plasma frequency is Drude's, unscreened. All electrons are taken to have one mean free path λ, which isn't calculated. Correlations that make electrons heavier are left out."], "structure": {"cell": {"a": 4.068, "b": 11.1, "c": 15.602}, "sites": [["Y", "4c", 0, 0.0816, 0.25], ["Y", "8f", 0, 0.3641, 0.0937], ["Al", "4c", 0, 0.8126, 0.25], ["Al", "8f", 0, 0.074, 0.0573], ["Ge", "8f", 0, 0.3386, 0.6213]], "relaxed_in": "r²SCAN", "starting_structure": "a guess, made by putting other elements into a known structure and scaling its cell"}, "values": {"plasma_frequency_eV": 2.9, "rms_fermi_velocity_1e5_m_per_s": 4.25, "resistivity_times_mean_free_path_1e-16_ohm_m2": 26.2, "lowest_plasma_frequency_eV": 2.8, "highest_plasma_frequency_eV": 3.06, "resistivity_times_mean_free_path_along_best_axis_1e-16_ohm_m2": 24.1, "resistivity_times_mean_free_path_along_worst_axis_1e-16_ohm_m2": 28.8}, "ground_state": {"method": "r²SCAN", "program": "dft", "energy_above_hull_meV_per_atom": 85, "magnetic_order": "none"}, "notes_on_the_results": {"notes": ["The plasma frequency is 3.06 eV along a, 2.84 along c and 2.80 along b, with a root mean square of 2.90. On their own k-mesh, these sums have 0.39 states per eV and atom at the Fermi level.", "The resistivity times λ is 24.1 × 10⁻¹⁶ Ω m² along a, 26.3 along c and 28.8 along b, with a harmonic mean of 26.2."]}, "run_times": {"this_property": ["r²SCAN single point with band energies, 5 runs (16 atoms, 180 k-points): from 11 s (bands at 54 k-points) to 38 s (bands at 320 k-points) on 16 vCPUs (AMD EPYC), summing to 2.0 min.", "BoltzTraP2, band interpolation and Boltzmann transport, 3 runs (16 atoms, 8 bands): from 4 s (54 irreducible k-points) to 4 s (303 irreducible k-points) on 4 vCPUs (AMD EPYC), summing to 12 s.", "Together these used 33 vCPU-minutes."]}}